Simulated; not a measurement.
{"property": "energy of slip along a plane", "host": "Ge", "host_structure": "diamond-cubic", "slip": "slip by 1/2[1 -1 0] on (1 1 1), in the glide set", "series": ["The slip by 1/2[1 -1 0] on (1 1 1), in the glide set in diamond-cubic crystals", "Slip in diamond-cubic Ge"], "definition": "It's the generalised stacking-fault energy: the excess over the perfect crystal, for each unit of area, as the crystal above a plane slips on that below. Its highest value is the unstable fault energy, and isn't a dislocation's Peierls barrier. On the straight path the atoms and the cell relax only along the normal. Its second half mirrors its first. On the free path they also relax sideways, at right angles to the vector. No atom relaxes along the vector, and the plane keeps its smallest cell, so a lower route may exist.", "method": "r²SCAN, with plane waves and PAW, in a leaning periodic cell of 14 atoms with no vacuum, and one slip plane in its 23 Å. The learned potential PET-MAD mapped 165 shifts, up to 1.4 Å to either side of the straight path. Its lowest route gave the free path's starts. The plane waves faded out smoothly about a cutoff of 360 eV, with Gaussian smearing of 0.05 eV, and energies are taken to zero width. It was relaxed on 7×7×1 k-points, and its energy is on 12×12×1. The DFT code's search for lower electronic states ran on each final structure, and included magnetic ones. HSE06, PBEsol and LDA repeated the highest points as single points on r²SCAN's structures, at 300, 300 and 300 eV. The structures were scaled by 1.000 for PBEsol and 0.991 for LDA, which brings the pure host to that functional's own volume. HSE06 took the coarser mesh, and its energies add r²SCAN's change from that to the finer one. There is no spin–orbit coupling, and no vibration or temperature. Neighbours are listed out to 3.00 Å, or to 1.22 times the nearest one's distance if that is more.", "known_errors": "The energy of slip hasn't been checked against measurements. Cells half as long again moved six curves' tops by 0.3% on average. A search on a wider grid, with about four times the points, found no lower unbroken path for any of 20 curves drawn at random.", "doubts": ["Some of these results are doubtful; see the notes after them."], "geometry_r2SCAN": {"vector_in_the_printed_cells_ang": [2.007, -3.476, 0.0], "its_length_ang": 4.014, "gap_between_the_atomic_planes_ang": 0.819}, "straight_path": {"highest_energy_mJ_per_m2": {"r2SCAN": 3643, "HSE06": 3784, "PBEsol": 3281, "LDA": 3428}, "agreement": "The methods agree on the sign. They span 503, or 14% of their mean size.", "its_share_of_the_vector": 0.5, "steepest_slope_r2SCAN_GPa": 38.33, "curve_r2SCAN": {"share_of_the_vector": [0.071, 0.143, 0.214, 0.286, 0.357, 0.429, 0.5], "energy_mJ_per_m2": [467, 1507, 2448, 3086, 3438, 3596, 3643], "restoring_stress_GPa": [30.03, 36.38, 26.69, 16.62, 7.32, 3.34, 0.0], "expansion_along_the_normal_ang": [0.06, 0.32, 0.64, 0.85, 1.08, 1.17, 1.19], "gap_on_the_mesh_eV": [0.0, 0.0, 0.0, 0.0, 0.0, 0.0, 0.0], "shortest_distance_across_the_plane_ang": ["Ge–Ge 2.27", "Ge–Ge 2.18", "Ge–Ge 2.17", "Ge–Ge 2.18", "Ge–Ge 2.24", "Ge–Ge 2.25", "Ge–Ge 2.24"]}, "at_the_highest_point_r2SCAN": {"on_the_coarser_mesh_mJ_per_m2": 3665, "nearest_inequivalent_atoms": [{"element": "Ge", "height_ang": -4.26, "neighbours_ang": "3 Ge at 2.460, 1 Ge at 2.473", "bader_charge_e": 0.01}, {"element": "Ge", "height_ang": -3.43, "neighbours_ang": "3 Ge at 2.460, 1 Ge at 2.475", "bader_charge_e": 0.02}, {"element": "Ge", "height_ang": -0.96, "neighbours_ang": "1 Ge at 2.239, 1 Ge at 2.475", "bader_charge_e": -0.04}], "cell_ang": [[4.014, 0.0, 0.0], [2.007, 3.476, 0.0], [-1.004, -0.579, 24.135]], "atoms_ang": ["Ge 2.007 1.159 0.339", "Ge 2.007 1.159 2.802", "Ge 4.014 2.317 3.623", "Ge 4.014 2.317 6.096", "Ge 0.000 0.000 6.920", "Ge 0.000 0.000 9.395", "Ge 5.018 2.897 11.311", "Ge 5.018 2.897 13.786", "Ge 1.004 0.579 14.610", "Ge 1.004 0.579 17.082", "Ge 3.011 1.738 17.904", "Ge 3.011 1.738 20.367", "Ge 5.018 2.897 21.187", "Ge 5.018 2.897 23.654"]}}, "free_path": {"highest_energy_mJ_per_m2": {"r2SCAN": 1661, "HSE06": 1726, "PBEsol": 1482, "LDA": 1543}, "agreement": "The methods agree on the sign. They span 244, or 15% of their mean size.", "its_share_of_the_vector": 0.25, "curve_r2SCAN": {"share_of_the_vector": [0.071, 0.143, 0.214, 0.25, 0.286, 0.357, 0.429, 0.5, 0.571, 0.643, 0.714, 0.786, 0.857, 0.929], "energy_mJ_per_m2": [432, 1161, 1590, 1661, 1613, 1206, 502, 77.7, 502, 1206, 1613, 1590, 1161, 432], "restoring_stress_GPa": [25.48, 20.86, 8.52, 1.11, -7.16, -20.39, -25.12, 0.0, 25.12, 20.4, 7.16, -8.52, -20.86, -25.48], "expansion_along_the_normal_ang": [0.05, 0.24, 0.35, 0.37, 0.33, 0.22, 0.08, 0.04, 0.08, 0.22, 0.33, 0.35, 0.24, 0.05], "move_to_the_side_ang": [-0.09, -0.22, -0.54, -0.65, -0.69, -0.93, -1.08, -1.15, -1.08, -0.93, -0.69, -0.54, -0.22, -0.09], "gap_on_the_mesh_eV": [0.0, 0.0, 0.0, 0.0, 0.0, 0.0, 0.04, 0.36, 0.04, 0.0, 0.0, 0.0, 0.0, 0.0], "shortest_distance_across_the_plane_ang": ["Ge–Ge 2.31", "Ge–Ge 2.29", "Ge–Ge 2.32", "Ge–Ge 2.34", "Ge–Ge 2.32", "Ge–Ge 2.29", "Ge–Ge 2.31", "Ge–Ge 2.46", "Ge–Ge 2.31", "Ge–Ge 2.29", "Ge–Ge 2.32", "Ge–Ge 2.32", "Ge–Ge 2.29", "Ge–Ge 2.31"]}, "at_the_highest_point_r2SCAN": {"on_the_coarser_mesh_mJ_per_m2": 1704, "nearest_inequivalent_atoms": [{"element": "Ge", "height_ang": -3.86, "neighbours_ang": "3 Ge at 2.458, 1 Ge at 2.468", "bader_charge_e": 0.02}, {"element": "Ge", "height_ang": -3.04, "neighbours_ang": "1 Ge at 2.439, 3 Ge at 2.458", "bader_charge_e": 0.02}, {"element": "Ge", "height_ang": -0.6, "neighbours_ang": "1 Ge at 2.337, 1 Ge at 2.344, 1 Ge at 2.439", "bader_charge_e": -0.04}], "cell_ang": [[4.014, 0.0, 0.0], [2.007, 3.476, 0.0], [1.948, -0.034, 23.315]], "atoms_ang": ["Ge 2.020 1.166 0.288", "Ge 2.017 1.165 2.751", "Ge 4.023 2.323 3.568", "Ge 4.018 2.320 6.036", "Ge 4.015 0.001 6.856", "Ge 3.996 -0.010 9.295", "Ge 4.001 3.469 10.499", "Ge 3.982 3.458 12.939", "Ge 3.979 1.139 13.759", "Ge 3.975 1.136 16.227", "Ge 5.982 2.295 17.045", "Ge 5.979 2.293 19.507", "Ge 3.972 3.452 20.323", "Ge 1.960 -0.027 22.786"]}}, "perfect_crystal_r2SCAN": {"space_group": "Fd-3m (227)", "unstrained_cell_to_which_the_indices_refer": {"a_ang": 5.677, "b_ang": 5.677, "c_ang": 5.677, "alpha": 90.0, "beta": 90.0, "gamma": 90.0}, "bulk_modulus_at_fixed_shape_and_sites_GPa": 72, "unstrained_gap_eV": 0.36, "atoms": [{"element": "Ge", "neighbours_ang": "4 Ge at 2.458", "bader_charge_e": 0.0}]}, "notes_on_the_results": {"doubts": ["In HSE06 the DFT code warned of excitonic_instability and gap_may_close. That is a numerical caution on a cell with little or no gap, and not a finding."]}, "run_times": ["r²SCAN relaxation of the perfect crystal, in the DFT code (2 atoms): 8 s on 8 vCPUs (AMD EPYC).", "a search of paths of slip on the learned potential PET-MAD (8 atoms): 21 s on 16 vCPUs (Intel Xeon).", "r²SCAN single points of the perfect crystal, in the DFT code (14 atoms): 51 s on 8 vCPUs (AMD EPYC).", "r²SCAN relaxations and single points along a slip, in the DFT code, 4 runs (14 atoms): 53 to 564 s each on 16 vCPUs (AMD EPYC).", "HSE06 single points on r²SCAN's structures, in the DFT code (14 atoms): 125 s on 16 vCPUs (AMD EPYC).", "PBEsol search for the perfect crystal's volume, in the DFT code (2 atoms): 3 s on 8 vCPUs (AMD EPYC).", "PBEsol single points on r²SCAN's structures, in the DFT code (14 atoms): 36 s on 16 vCPUs (AMD EPYC).", "LDA search for the perfect crystal's volume, in the DFT code (2 atoms): 4 s on 8 vCPUs (AMD EPYC).", "LDA single points on r²SCAN's structures, in the DFT code (14 atoms): 43 s on 16 vCPUs (AMD EPYC)."]}